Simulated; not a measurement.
{"series": "N at the Σ3 (111)[1-10] symmetric tilt boundary of fcc metals", "what_changes": "the host", "about": "These values are gathered from the members' own records, and the series may have further members that aren't given here. A pair of members is compared in the methods that have both. The methods disagree on it if two put it in opposite orders, each by more than any stated margin, and it's otherwise too close to tell if one is within that margin. Signs are counted likewise. A percentage is null where the mean size is within the margin. Agreement between methods doesn't show that they're right.", "quantities": [{"quantity": "segregation energy, in eV: the guest's lowest form at the boundary less its lowest in the bulk, so negative where it's bound", "methods_and_checks": ["r²SCAN relaxations, from a learned potential's search, with the other methods as single points on those structures, scaled to their own lattices. They're at 0 K, with one guest in a small periodic cell. In our tests on 14 cases in metals, twice the area moved the lowest segregation energy by 0.04 eV on average (6% of the mean size, and at most 0.20 eV), and the change in the work of separation by 0.05 eV on average (5% of the mean size, and at most 0.39 eV). Harder searches on other potentials found a form over 0.05 eV lower, in the bulk or at the boundary, in none of 40 random cases, and on the faces in 1 of 40. This sort missed its lab check, of segregation energies in metals. Differences between guests' enthalpies in one metal were off by 0.43 eV, or 139% of their measured size. The median of three of our higher-energy boundaries stood for a polycrystal. Ours is the lowest site's energy at 0 K, while a measurement is made hot, and averages over many sites."], "members": [{"member": "Cu", "r²SCAN": -0.09, "PBEsol": -0.09, "RPBE": -0.08}, {"member": "Rh", "r²SCAN": 0.0, "PBEsol": -0.01, "RPBE": 0.0}, {"member": "Ir", "r²SCAN": -0.08, "PBEsol": -0.08, "RPBE": -0.07}], "agreement": {"margin": 0.05, "all methods": {"on_each_member's_sign": {"agree": 2, "disagree": 0, "too_close_to_tell": 1}, "on_each_pair's_order": {"agree": 2, "disagree": 0, "too_close_to_tell": 1}}, "PBEsol against r²SCAN": {"on_each_member's_sign": {"agree": 2, "disagree": 0, "too_close_to_tell": 1}, "on_each_pair's_order": {"agree": 2, "disagree": 0, "too_close_to_tell": 1}, "mean_difference": -0.00333, "mean_absolute_difference_as_percent_of_the_mean_size": 5.9, "mean_absolute_difference_in_changes_between_members_as_percent_of_their_mean_size": 11.1}, "RPBE against r²SCAN": {"on_each_member's_sign": {"agree": 2, "disagree": 0, "too_close_to_tell": 1}, "on_each_pair's_order": {"agree": 2, "disagree": 0, "too_close_to_tell": 1}, "mean_difference": 0.00667, "mean_absolute_difference_as_percent_of_the_mean_size": 11.8, "mean_absolute_difference_in_changes_between_members_as_percent_of_their_mean_size": 11.1}}}, {"quantity": "change in the ideal work of separation, in eV for each guest, when the boundary is parted into two free faces, with the guest in its lowest form on or just under either face", "methods_and_checks": ["r²SCAN relaxations, from a learned potential's search, with the other methods as single points on those structures, scaled to their own lattices. They're at 0 K, with one guest in a small periodic cell. In our tests on 14 cases in metals, twice the area moved the lowest segregation energy by 0.04 eV on average (6% of the mean size, and at most 0.20 eV), and the change in the work of separation by 0.05 eV on average (5% of the mean size, and at most 0.39 eV). Harder searches on other potentials found a form over 0.05 eV lower, in the bulk or at the boundary, in none of 40 random cases, and on the faces in 1 of 40. This sort passed its lab check, of the sign of a guest's effect on cohesion in metals. Most of those measurements are loose, and the size of the change is unchecked."], "members": [{"member": "Cu", "r²SCAN": -0.59, "PBEsol": -0.64, "RPBE": -0.63}, {"member": "Rh", "note": "In r²SCAN, on the faces, the cell without the guest is magnetic, which may be an artefact.", "r²SCAN": -2.21, "PBEsol": -2.21, "RPBE": -2.17}, {"member": "Ir", "r²SCAN": -2.99, "PBEsol": -3.16, "RPBE": -2.99}], "agreement": {"margin": 0.05, "all methods": {"on_each_member's_sign": {"agree": 3, "disagree": 0}, "on_each_pair's_order": {"agree": 3, "disagree": 0}}, "PBEsol against r²SCAN": {"on_each_member's_sign": {"agree": 3, "disagree": 0}, "on_each_pair's_order": {"agree": 3, "disagree": 0}, "mean_difference": -0.0733, "mean_absolute_difference_as_percent_of_the_mean_size": 3.8, "mean_absolute_difference_in_changes_between_members_as_percent_of_their_mean_size": 7.1}, "RPBE against r²SCAN": {"on_each_member's_sign": {"agree": 3, "disagree": 0}, "on_each_pair's_order": {"agree": 3, "disagree": 0}, "mean_difference": 0.0, "mean_absolute_difference_as_percent_of_the_mean_size": 1.4, "mean_absolute_difference_in_changes_between_members_as_percent_of_their_mean_size": 3.3}}}]}